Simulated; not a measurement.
{"formula": "RaSrMgWO6", "space_group": "F-43m", "property": "Bader charges", "method": {"name": "r²SCAN, with Bader's analysis of the density", "program": "our DFT code", "known_error": "In our tests on over 100 crystals, our DFT code's and VASP's mean charges of an element differed by 0.01 e in the median, and by about 0.3 e at most, in perchlorates, where our DFT code's match a calculation with all the electrons."}, "notes": ["A Bader charge is not an oxidation state: in a salt it's usually smaller, and in an alloy it also counts how the atoms share the space.", "Our own script averages the atoms' charges, and gives any maximum of the density on a bond between two like atoms of a non-metal or metalloid to those atoms.", "The values leave out spin–orbit coupling.", "The remaining notes are on the crystal's structure and ground state.", "Nearly all the compounds of Ra from which the hull is built are copies of like elements' compounds, so a missing competing phase is likelier than usual.", "In a wide-gap oxide of Ti, V, Nb, Ta, Mo or W, the gap in r²SCAN is typically 0 to 15% below the measured edge of absorption, by our tests."], "values": {"mean_charges_e": {"Ra": 1.62, "Sr": 1.66, "Mg": 1.77, "W": 3.1, "O": -1.36}, "mean_basin_volumes_Å3": {"Ra": 22.6, "Sr": 16.8, "Mg": 4.7, "W": 8.4, "O": 13.3}}, "structure": {"cell": {"a": 8.089}, "sites": [["Ra", "4a", 0, 0, 0], ["Sr", "4b", 0.5, 0.5, 0.5], ["Mg", "4c", 0.25, 0.25, 0.25], ["W", "4d", 0.75, 0.75, 0.75], ["O", "24g", 0.5115, 0.25, 0.25]], "relaxed_in": "r²SCAN", "starting_structure": "a guess, made by putting other elements into another crystal's structure, with its cell estimated from like compounds, by learned potentials and a fit to DFT's volumes"}, "ground_state": {"method": "r²SCAN", "program": "our DFT code", "energy_above_hull_meV_per_atom": 23, "magnetic_order": "none"}, "run_times": {"this_property": ["Our DFT code, r²SCAN single point with Bader charges (10 atoms, 7×7×7 k-mesh): 17 s on 4 vCPUs (Intel Xeon)."]}}